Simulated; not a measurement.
{"material": "P4₂/mnm TiO₂(100) on F-43m AlAs(100)", "family": "junctions of semiconductors and insulators", "design": {"substrate": "AlAs", "film": "TiO2", "fit": 1}, "method": "One abrupt interface between two stoichiometric slabs in vacuum, at 0 K, with the film strained to the substrate. Indices are on the axes of each space group's standard setting. Each crystal was relaxed beforehand in r²SCAN+rVV10 in VASP. The learned potential PET-MAD ranked its faces and endings, and with D3 chose the arrangement, and but for magnetic metals and some other magnets set the film's thinning and inner displacements and each slab's far face, which DFT holds as they are. r²SCAN+rVV10 in our DFT code (PAW, 480 eV, dipole correction) relaxed up to 6 Å on each side of the interface, and the same atoms of each slab alone, for up to three pairs of endings. The values are those of the pair with the highest work of separation less the cost of its two cuts, which is the potential's less what the bare slabs gain in DFT. Band edges are those of the unstrained bulk crystals in HSE06, plus any spin–orbit shift from r²SCAN in VASP, lined up by the atoms' potentials in each slab's middle, and followed to the interface along any field there.", "check_against_measurements": {"summary": "The valence offsets were compared with published measurements on 103 pairs, whatever face was measured, and the conduction offsets on 40, many of them derived from measured gaps. They were 0.91 and 0.93 eV off (root mean square). Half of the valence offsets were within 0.38 eV, but 19 missed by over 1 eV, and the worst by 3.9 eV. Sorted afterwards, those with a face that is said to be made neutral by a partly filled plane, or with a warning of a field, did no better than predicting no change, and those with a gap of over 6 eV were about 1.2 eV off. The work and the dipole are unchecked. About a fifth of the library was added after this comparison: most of its magnets, ordered alloys and semimetals, every crystal of over 24 atoms, and those with Pr, Nd or a noble gas.", "properties": {"valence offset": {"bar": "missed, with a mean error in a change of 0.92 eV, against a bar of 0.35 and 1.76 for predicting no change", "least_change_taken_as_resolved": "0.95 eV"}, "conduction offset": {"bar": "missed, with a mean error in a change of 0.70 eV, against a bar of 0.35 and 1.42 for predicting no change", "least_change_taken_as_resolved": "0.95 eV"}}}, "known_limit": "Our DFT code often warns that a k-mesh, which is shifted off Γ, lacks the crystal's symmetry. For 107 bulk crystals with that warning, the HSE06 gaps were within 0.1 eV of VASP's. Its effect on the slabs is untested.", "warnings": ["Nothing tests how far the two crystals would react in time, or whether this interface could be grown. Other faces, endings or oxygen contents can give very different values."], "caution": "Some of these results are doubtful; see the notes after them.", "substrate": {"formula": "AlAs", "space_group": "F-43m", "lattice_lengths_A": [5.667, 5.667, 5.667], "face": "(100)", "cells_in_the_ending": 2, "outer_planes_before_relaxing": "Al, As₂ at 1.4 Å, Al₂ at 2.8 Å", "on_the_relaxed_bare_face": "each element's outermost atom lies at a depth of 0.0 Å for As and 0.1 Å for Al", "hse06_gap_eV": 1.98, "r2scan_rvv10_gap_without_spin_orbit_coupling_eV": 1.76, "spin_orbit_coupling_included": true, "bare_ionisation_energy_eV": 5.73, "bare_electron_affinity_eV": 3.75}, "film": {"formula": "TiO2", "space_group": "P4_2/mnm", "lattice_lengths_A": [4.587, 4.587, 2.957], "face": "(100)", "cells_in_the_ending": 1, "outer_planes_before_relaxing": "O, Ti at 0.9 Å, O at 1.8 Å, O at 2.3 Å", "on_the_relaxed_bare_face": "each element's outermost atom lies at a depth of 0.0 Å for O and 1.0 Å for Ti", "note": "The lattice lengths are the unstrained crystal's, and the bare levels the strained film's.", "hse06_gap_eV": 3.37, "r2scan_rvv10_gap_without_spin_orbit_coupling_eV": 2.21, "spin_orbit_coupling_included": false, "bare_ionisation_energy_eV": 8.46, "bare_electron_affinity_eV": 5.09}, "fit": "7 cells of TiO₂(100) on 6 of AlAs(100), with [01-1] along [001], in 96.4 Å² and 252 atoms; the film is strained by +4.0% and −2.4% in the plane and −1.0% along its normal", "values": {"valence_offset_eV": -2.75, "conduction_offset_eV": -1.36, "work_of_separation_J_per_m2": 0.97, "shortest_distance_across_A": 1.77, "interface_dipole_eV": -0.03, "alignment": "staggered (type II), with the lower conduction edge in TiO₂ and the higher valence edge in AlAs"}, "standard_errors": {}, "definitions": {"valence_offset_eV": "The film's valence edge less the substrate's.", "conduction_offset_eV": "The film's conduction edge less the substrate's.", "work_of_separation_J_per_m2": "The energy to part the interface into two relaxed slabs, with the film still strained.", "shortest_distance_across_A": "The shortest distance between an atom of the substrate and one of the film.", "interface_dipole_eV": "How far joining raises the film's levels against the substrate's, from where a common vacuum level puts them."}, "search": ["the learned potential PET-MAD, with D3's dispersion, relaxed 32 placings of 2 pairs of endings, and has a work of separation of 1.14 J/m² for this one", "AlAs(100) is made neutral by a partly filled outer plane, and ends, before relaxing and in 2 cells of its face, in Al, As₂ at 1.4 Å, Al₂ at 2.8 Å", "TiO₂ ends, before relaxing and in one cell of its face, in O, Ti at 0.9 Å, O at 1.8 Å, O at 2.3 Å"], "other_endings": ["in the same DFT with AlAs ending in As, Al₂ at 1.4 Å, As₂ at 2.8 Å, which ranks 0.11 J/m² behind: valence offset −1.92 eV, conduction offset −0.53 eV, dipole −0.13 eV and work of separation 1.16 J/m², with a bare ionisation energy of 6.66 eV for AlAs and O–Al nearest across (its joined cell's furthest atom, of As, moved 1.92 Å; less sure, for a field in a slab, next to no gap in the joined cell, states deep in a bare slab's gap and a rearranged joined cell)"], "bonding": "shortest distance across 1.77 Å (O–Al, the film's atom first); contacts within 1.17 times their covalent radii and 0.7 Å of both atoms' shortest: O–Al 5.2 per nm² at 1.77–1.84 Å, Ti–As 1.0 per nm² at 2.87 Å", "structure": {"cell_A": [[4.007, 4.007, 0.0], [-12.022, 12.022, 0.0], [0.0, 0.0, 50.4]], "symbols": "Al As As Al Al As As Al Al As As Al Al As As Al Al As As Al Al As As Al Al As As Al Al As As Al Al As As Al Al As As Al Al As As Al Al As As Al Al As As Al Al As As Al Al As As Al Al As As Al Al As As Al Al As As Al Al As As Al Al As As Al Al As As Al O Ti O O Ti O O Ti O O Ti O O Ti O O Ti O O Ti O O Ti O O Ti O O Ti O O Ti O O Ti O O Ti O O Ti O O Ti O O Ti O O Ti O O Ti O O Ti O O Ti O O Ti O O Ti O O Ti O O Ti O O Ti O O Ti O O Ti O O Ti O O Ti O O Ti O O Ti O O Ti O O Ti O O Ti O O Ti O O Ti O O Ti O O Ti O O Ti O O Ti O O Ti O O Ti O O Ti O O Ti O O Ti O O Ti O O Ti O O Ti O O Ti O O Ti O O Ti O O Ti O O Ti O O Ti O O Ti O O Ti O", "substrate_atoms": 84, "positions_from_the_learned_potential_A": [[-2.0, 6.01, 6.72], [-2.0, 3.73, 6.54], [2.0, 4.29, 6.54], [0.0, 8.01, 8.01], [-0.0, 4.0, 8.01], [-0.02, 6.01, 9.46], [0.01, 2.0, 9.46], [-2.0, 6.01, 10.88], [-2.0, 2.0, 10.88], [-2.0, 4.01, 12.29], [2.0, 4.01, 12.29], [-0.0, 0.0, 13.71], [-0.0, 4.01, 13.71], [-0.0, 6.01, 15.13], [-0.0, 2.0, 15.13], [-2.0, 6.01, 16.54], [-2.0, 2.0, 16.54], [-2.0, 4.01, 17.96], [2.0, 4.01, 17.96], [-8.03, 15.95, 19.4], [-0.02, 3.83, 19.33], [-0.07, 5.91, 20.52], [-0.14, 1.9, 20.84], [1.84, 1.97, 22.32], [1.7, 5.76, 22.1], [-2.68, 3.95, 23.19], [1.44, 3.95, 23.74], [-0.8, 3.44, 24.65], [-6.01, 10.02, 6.72], [-6.01, 7.74, 6.54], [-2.0, 8.3, 6.54], [-4.01, 12.02, 8.01], [-4.01, 8.01, 8.01], [-4.02, 10.02, 9.46], [-3.99, 6.01, 9.46], [-6.01, 10.02, 10.88], [-6.01, 6.01, 10.88], [-6.01, 8.01, 12.29], [-2.0, 8.01, 12.29], [-0.0, 8.01, 13.71], [-4.01, 8.01, 13.71], [-4.01, 10.02, 15.13], [-4.01, 6.01, 15.13], [-6.01, 10.02, 16.54], [-6.01, 6.01, 16.54], [-6.01, 8.01, 17.96], [-2.0, 8.01, 17.96], [-4.01, 4.04, 19.33], [-3.98, 8.21, 19.35], [-3.86, 10.11, 20.93], [-3.96, 6.16, 20.59], [-1.98, 6.0, 21.96], [-5.69, 6.23, 22.25], [-5.31, 8.09, 24.0], [-1.26, 8.02, 23.23], [-3.02, 8.49, 24.89], [-10.02, 14.03, 6.72], [-10.02, 11.74, 6.54], [-6.01, 12.31, 6.54], [-8.01, 16.03, 8.01], [-8.01, 12.02, 8.01], [-8.03, 14.02, 9.46], [-8.0, 10.01, 9.46], [2.0, 2.0, 10.88], [-10.02, 10.02, 10.88], [-10.02, 12.02, 12.29], [-6.01, 12.02, 12.29], [-8.01, 8.01, 13.71], [-8.01, 12.02, 13.71], [-8.01, 14.03, 15.13], [-8.01, 10.02, 15.13], [-10.02, 14.03, 16.54], [-10.02, 10.02, 16.54], [-10.02, 12.02, 17.96], [-6.01, 12.02, 17.96], [-8.0, 8.07, 19.44], [-8.01, 12.0, 19.46], [-8.09, 14.01, 20.88], [-7.92, 10.01, 20.93], [-5.84, 10.07, 22.43], [-6.03, 14.04, 22.3], [-10.33, 12.01, 23.75], [-5.76, 12.08, 23.78], [-8.06, 12.05, 24.35], [-9.78, 10.01, 43.86], [-9.6, 11.51, 42.85], [-8.15, 10.4, 42.05], [-10.84, 11.2, 41.54], [-7.55, 13.53, 40.64], [-8.05, 11.95, 39.72], [-6.04, 13.96, 39.28], [-9.52, 11.55, 38.35], [-8.37, 10.32, 37.43], [-10.94, 11.18, 37.0], [-7.52, 13.55, 36.08], [-8.1, 11.92, 35.16], [-6.1, 13.93, 34.73], [-9.52, 11.55, 33.81], [-8.37, 10.32, 32.89], [-10.94, 11.18, 32.46], [-7.52, 13.55, 31.54], [-8.09, 11.94, 30.61], [-6.09, 13.92, 30.09], [-9.55, 11.52, 29.33], [-8.23, 10.38, 28.38], [-10.77, 11.32, 27.78], [-7.54, 13.61, 27.19], [-7.94, 12.04, 26.12], [-10.35, 12.88, 43.86], [1.85, 2.35, 42.85], [-8.73, 13.26, 42.05], [0.61, 2.04, 41.54], [-0.11, 0.37, 40.64], [-8.62, 14.81, 39.72], [-10.62, 12.81, 39.28], [1.93, 2.39, 38.35], [-8.94, 13.19, 37.43], [0.51, 2.02, 37.0], [-0.07, 0.39, 36.08], [-8.67, 14.79, 35.16], [-10.67, 12.78, 34.73], [1.93, 2.39, 33.81], [-8.94, 13.19, 32.89], [0.51, 2.02, 32.46], [-0.07, 0.39, 31.54], [-8.63, 14.83, 30.57], [-10.63, 12.82, 30.17], [1.98, 2.38, 29.31], [-8.79, 13.22, 28.41], [0.76, 2.01, 27.85], [-0.13, 0.37, 26.85], [-8.4, 14.82, 26.04], [1.1, 3.72, 43.86], [1.27, 5.22, 42.85], [2.72, 4.1, 42.05], [0.04, 4.9, 41.54], [-0.68, 3.23, 40.64], [-1.18, 1.64, 39.72], [0.83, 3.65, 39.28], [1.36, 5.25, 38.35], [2.51, 4.03, 37.43], [-0.07, 4.88, 37.0], [-0.65, 3.25, 36.08], [-1.23, 1.62, 35.16], [0.77, 3.62, 34.73], [1.36, 5.25, 33.81], [2.51, 4.03, 32.89], [-0.07, 4.88, 32.46], [-0.65, 3.25, 31.54], [-1.18, 1.64, 30.58], [0.8, 3.64, 30.11], [1.43, 5.24, 29.3], [2.61, 4.11, 28.22], [0.12, 5.04, 27.92], [-0.47, 3.31, 27.39], [-0.68, 2.08, 25.87], [-4.05, 5.43, 43.86], [-3.88, 6.93, 42.85], [-2.43, 5.82, 42.05], [-5.12, 6.62, 41.54], [-1.82, 8.95, 40.64], [-2.33, 7.37, 39.72], [-4.33, 5.37, 39.28], [-3.8, 6.97, 38.35], [-2.64, 5.74, 37.43], [-5.22, 6.6, 37.0], [-1.79, 8.97, 36.08], [-2.37, 7.34, 35.16], [-4.38, 5.34, 34.73], [-3.8, 6.97, 33.81], [-2.64, 5.74, 32.89], [-5.22, 6.6, 32.46], [-1.79, 8.97, 31.54], [-2.38, 7.32, 30.59], [-4.43, 5.33, 30.05], [-3.83, 7.0, 29.31], [-2.57, 5.73, 28.3], [-5.03, 6.73, 27.69], [-1.72, 9.03, 27.34], [-2.29, 7.43, 26.13], [0.53, 6.58, 43.86], [-3.31, 4.07, 42.85], [-1.86, 2.96, 42.05], [-0.54, 7.77, 41.54], [-1.25, 6.09, 40.64], [-1.75, 4.5, 39.72], [0.25, 6.51, 39.28], [-3.22, 4.11, 38.35], [-2.07, 2.88, 37.43], [-0.64, 7.75, 37.0], [-1.22, 6.11, 36.08], [-1.8, 4.48, 35.16], [0.2, 6.49, 34.73], [-3.22, 4.11, 33.81], [-2.07, 2.88, 32.89], [-0.64, 7.75, 32.46], [-1.22, 6.11, 31.54], [-1.79, 4.5, 30.57], [0.24, 6.52, 30.16], [-3.2, 4.09, 29.32], [-1.93, 2.92, 28.36], [-0.4, 7.74, 27.72], [-1.34, 6.12, 27.06], [-1.21, 4.58, 25.99], [-4.62, 8.3, 43.86], [-4.45, 9.8, 42.85], [-3.0, 8.68, 42.05], [-5.69, 9.48, 41.54], [-6.4, 7.81, 40.64], [-2.9, 10.23, 39.72], [-4.9, 8.23, 39.28], [-4.37, 9.83, 38.35], [-3.22, 8.61, 37.43], [-5.79, 9.46, 37.0], [-6.37, 7.83, 36.08], [-2.94, 10.21, 35.16], [-4.95, 8.2, 34.73], [-4.37, 9.83, 33.81], [-3.22, 8.61, 32.89], [-5.79, 9.46, 32.46], [-6.37, 7.83, 31.54], [-2.94, 10.22, 30.58], [-4.96, 8.22, 30.1], [-4.36, 9.88, 29.2], [-3.07, 8.61, 28.44], [-5.59, 9.44, 27.65], [-6.44, 7.86, 26.68], [-2.71, 9.94, 25.95], [-5.2, 11.16, 43.86], [-5.02, 12.66, 42.85], [-3.57, 11.54, 42.05], [-6.26, 12.35, 41.54], [-6.98, 10.67, 40.64], [-7.48, 9.08, 39.72], [-5.47, 11.09, 39.28], [-4.94, 12.7, 38.35], [-3.79, 11.47, 37.43], [-6.36, 12.33, 37.0], [-6.94, 10.69, 36.08], [-7.52, 9.06, 35.16], [-5.52, 11.07, 34.73], [-4.94, 12.7, 33.81], [-3.79, 11.47, 32.89], [-6.36, 12.33, 32.46], [-6.94, 10.69, 31.54], [-7.5, 9.07, 30.57], [-5.51, 11.08, 30.07], [-4.85, 12.67, 29.2], [-3.68, 11.44, 28.2], [-6.12, 12.42, 27.74], [-6.98, 10.67, 27.11], [-7.43, 9.23, 26.05]], "relaxed_positions_A": [[-2.0, 6.01, 6.72], [-2.0, 3.73, 6.54], [2.0, 4.29, 6.54], [0.0, 8.01, 8.01], [-0.0, 4.0, 8.01], [-0.02, 6.01, 9.46], [0.01, 2.0, 9.46], [-2.0, 6.01, 10.88], [-2.0, 2.0, 10.88], [-2.0, 4.01, 12.29], [2.0, 4.01, 12.29], [0.0, 0.0, 13.71], [0.0, 4.01, 13.71], [0.0, 6.01, 15.13], [0.0, 2.0, 15.13], [-2.0, 6.01, 16.54], [-2.0, 2.0, 16.54], [-2.0, 4.01, 17.96], [2.0, 4.01, 17.96], [-8.03, 15.96, 19.4], [-0.02, 3.82, 19.32], [-0.07, 5.9, 20.52], [-0.13, 1.9, 20.84], [1.85, 1.97, 22.33], [1.71, 5.76, 22.1], [-2.72, 3.95, 23.21], [1.42, 3.95, 23.76], [-0.82, 3.45, 24.65], [-6.01, 10.02, 6.72], [-6.01, 7.74, 6.54], [-2.0, 8.3, 6.54], [-4.01, 12.02, 8.01], [-4.01, 8.01, 8.01], [-4.02, 10.02, 9.46], [-3.99, 6.01, 9.46], [-6.01, 10.02, 10.88], [-6.01, 6.01, 10.88], [-6.01, 8.01, 12.29], [-2.0, 8.01, 12.29], [0.0, 8.01, 13.71], [-4.01, 8.01, 13.71], [-4.01, 10.02, 15.13], [-4.01, 6.01, 15.13], [-6.01, 10.02, 16.54], [-6.01, 6.01, 16.54], [-6.01, 8.01, 17.96], [-2.0, 8.01, 17.96], [-4.01, 4.03, 19.32], [-3.98, 8.2, 19.34], [-3.88, 10.1, 20.94], [-3.96, 6.16, 20.59], [-1.99, 5.98, 21.96], [-5.71, 6.23, 22.23], [-5.3, 8.09, 24.0], [-1.28, 8.01, 23.21], [-2.99, 8.48, 24.89], [-10.02, 14.03, 6.72], [-10.02, 11.74, 6.54], [-6.01, 12.31, 6.54], [-8.01, 16.03, 8.01], [-8.01, 12.02, 8.01], [-8.03, 14.02, 9.46], [-8.0, 10.01, 9.46], [2.0, 2.0, 10.88], [-10.02, 10.02, 10.88], [-10.02, 12.02, 12.29], [-6.01, 12.02, 12.29], [-8.01, 8.01, 13.71], [-8.01, 12.02, 13.71], [-8.01, 14.03, 15.13], [-8.01, 10.02, 15.13], [-10.02, 14.03, 16.54], [-10.02, 10.02, 16.54], [-10.02, 12.02, 17.96], [-6.01, 12.02, 17.96], [-8.0, 8.07, 19.43], [-8.01, 12.01, 19.45], [-8.09, 14.0, 20.89], [-7.93, 10.01, 20.94], [-5.86, 10.08, 22.43], [-6.04, 14.03, 22.3], [-10.34, 12.02, 23.77], [-5.76, 12.08, 23.8], [-8.07, 12.04, 24.35], [-9.75, 10.02, 43.86], [-9.58, 11.52, 42.86], [-8.13, 10.41, 42.05], [-10.81, 11.21, 41.54], [-7.52, 13.54, 40.64], [-8.02, 11.95, 39.72], [-6.02, 13.96, 39.28], [-9.49, 11.56, 38.35], [-8.34, 10.33, 37.43], [-10.91, 11.19, 37.0], [-7.49, 13.56, 36.08], [-8.07, 11.93, 35.16], [-6.07, 13.94, 34.73], [-9.49, 11.56, 33.81], [-8.34, 10.33, 32.89], [-10.91, 11.19, 32.46], [-7.49, 13.56, 31.54], [-8.08, 11.94, 30.63], [-6.09, 13.93, 30.13], [-9.53, 11.52, 29.33], [-8.21, 10.38, 28.39], [-10.76, 11.32, 27.79], [-7.53, 13.6, 27.18], [-7.94, 12.04, 26.12], [-10.32, 12.88, 43.86], [1.87, 2.36, 42.86], [-8.7, 13.27, 42.05], [0.64, 2.05, 41.54], [-0.08, 0.37, 40.64], [-8.6, 14.82, 39.72], [-10.59, 12.82, 39.28], [1.96, 2.4, 38.35], [-8.91, 13.19, 37.43], [0.53, 2.03, 37.0], [-0.05, 0.4, 36.08], [-8.64, 14.79, 35.16], [-10.65, 12.79, 34.73], [1.96, 2.4, 33.81], [-8.91, 13.19, 32.89], [0.53, 2.03, 32.46], [-0.05, 0.4, 31.54], [-8.62, 14.84, 30.59], [-10.63, 12.82, 30.19], [2.0, 2.39, 29.31], [-8.78, 13.22, 28.42], [0.76, 2.03, 27.86], [-0.1, 0.36, 26.85], [-8.4, 14.82, 26.04], [1.13, 3.72, 43.86], [1.3, 5.22, 42.86], [2.75, 4.11, 42.05], [0.06, 4.91, 41.54], [-0.65, 3.24, 40.64], [-1.15, 1.65, 39.72], [0.85, 3.66, 39.28], [1.38, 5.26, 38.35], [2.54, 4.03, 37.43], [-0.04, 4.89, 37.0], [-0.62, 3.26, 36.08], [-1.2, 1.63, 35.16], [0.8, 3.63, 34.73], [1.38, 5.26, 33.81], [2.54, 4.03, 32.89], [-0.04, 4.89, 32.46], [-0.62, 3.26, 31.54], [-1.18, 1.65, 30.61], [0.8, 3.64, 30.14], [1.46, 5.25, 29.3], [2.63, 4.12, 28.22], [0.11, 5.03, 27.94], [-0.47, 3.31, 27.38], [-0.69, 2.08, 25.87], [-4.02, 5.44, 43.86], [-3.85, 6.94, 42.86], [-2.4, 5.83, 42.05], [-5.09, 6.63, 41.54], [-1.8, 8.96, 40.64], [-2.3, 7.37, 39.72], [-4.3, 5.38, 39.28], [-3.77, 6.98, 38.35], [-2.62, 5.75, 37.43], [-5.19, 6.61, 37.0], [-1.76, 8.98, 36.08], [-2.34, 7.35, 35.16], [-4.35, 5.35, 34.73], [-3.77, 6.98, 33.81], [-2.62, 5.75, 32.89], [-5.19, 6.61, 32.46], [-1.76, 8.98, 31.54], [-2.37, 7.33, 30.62], [-4.42, 5.34, 30.08], [-3.82, 7.02, 29.31], [-2.56, 5.74, 28.32], [-5.02, 6.73, 27.71], [-1.71, 9.05, 27.33], [-2.28, 7.43, 26.15], [0.56, 6.59, 43.86], [-3.28, 4.08, 42.86], [-1.83, 2.96, 42.05], [-0.51, 7.77, 41.54], [-1.22, 6.1, 40.64], [-1.73, 4.51, 39.72], [0.28, 6.52, 39.28], [-3.2, 4.12, 38.35], [-2.04, 2.89, 37.43], [-0.61, 7.75, 37.0], [-1.19, 6.12, 36.08], [-1.77, 4.49, 35.16], [0.23, 6.49, 34.73], [-3.2, 4.12, 33.81], [-2.04, 2.89, 32.89], [-0.61, 7.75, 32.46], [-1.19, 6.12, 31.54], [-1.78, 4.51, 30.6], [0.25, 6.52, 30.18], [-3.18, 4.09, 29.34], [-1.92, 2.91, 28.37], [-0.4, 7.75, 27.75], [-1.31, 6.13, 27.08], [-1.21, 4.6, 25.99], [-4.6, 8.3, 43.86], [-4.42, 9.8, 42.86], [-2.97, 8.69, 42.05], [-5.66, 9.49, 41.54], [-6.38, 7.82, 40.64], [-2.87, 10.24, 39.72], [-4.87, 8.24, 39.28], [-4.34, 9.84, 38.35], [-3.19, 8.61, 37.43], [-5.76, 9.47, 37.0], [-6.34, 7.84, 36.08], [-2.92, 10.21, 35.16], [-4.92, 8.21, 34.73], [-4.34, 9.84, 33.81], [-3.19, 8.61, 32.89], [-5.76, 9.47, 32.46], [-6.34, 7.84, 31.54], [-2.93, 10.23, 30.61], [-4.96, 8.22, 30.13], [-4.33, 9.91, 29.2], [-3.05, 8.62, 28.45], [-5.57, 9.45, 27.64], [-6.39, 7.89, 26.65], [-2.68, 9.94, 25.93], [-5.17, 11.17, 43.86], [-5.0, 12.67, 42.86], [-3.55, 11.55, 42.05], [-6.23, 12.35, 41.54], [-6.95, 10.68, 40.64], [-7.45, 9.09, 39.72], [-5.44, 11.1, 39.28], [-4.91, 12.7, 38.35], [-3.76, 11.48, 37.43], [-6.34, 12.33, 37.0], [-6.92, 10.7, 36.08], [-7.49, 9.07, 35.16], [-5.49, 11.07, 34.73], [-4.91, 12.7, 33.81], [-3.76, 11.48, 32.89], [-6.34, 12.33, 32.46], [-6.92, 10.7, 31.54], [-7.5, 9.07, 30.6], [-5.52, 11.07, 30.1], [-4.83, 12.66, 29.21], [-3.68, 11.44, 28.21], [-6.13, 12.41, 27.77], [-6.96, 10.67, 27.11], [-7.43, 9.23, 26.05]], "largest_force_eV_per_A": 0.049}, "notes_on_the_results": {"warnings": ["AlAs's bare levels, and so the dipole, are those of its partly filled plane, and may be far from a real surface's. So may the line-up, where the crystals hardly bond.", "The slab of TiO₂ carries a field, by which its levels are put 0.20 eV lower at the interface than in its middle. The values are less sure for that.", "The joined cell has next to no gap in r²SCAN, so the offsets depend on how the states there are filled.", "Alone, the slab of AlAs has rearranged, moving an atom of Al by 1.4 Å. Its bare levels are that slab's, and the work is measured against it."]}, "run_times": ["structure search with the learned potential PET-MAD and D3 (252 atoms): 673 s on 16 vCPUs (AMD EPYC).", "r²SCAN+rVV10 potentials and edges of a bulk crystal in our DFT code, 2 runs (2 to 6 atoms): 4 s each on 16 vCPUs (AMD EPYC).", "HSE06 band edges of a bulk crystal in our DFT code, 2 runs (2 to 6 atoms): 6 s each on 16 vCPUs (AMD EPYC).", "r²SCAN+rVV10 relaxation of a slab in our DFT code, 5 runs (84 to 252 atoms): 73 to 2,001 s each on 16 vCPUs (AMD EPYC, Intel Xeon).", "r²SCAN+rVV10 single point of a slab in our DFT code, 5 runs (84 to 252 atoms): 39 to 610 s each on 16 vCPUs (AMD EPYC, Intel Xeon)."]}